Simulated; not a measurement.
{"formula": "Ca3TaAs3O", "space_group": "Pnma", "property": "Bader charges", "method": {"name": "r²SCAN, with Bader's analysis of the density", "program": "our DFT code", "known_error": "In our tests on over 100 crystals, our DFT code's and VASP's mean charges of an element differed by 0.01 e in the median, and by about 0.3 e at most, in perchlorates, where our DFT code's match a calculation with all the electrons."}, "notes": ["A Bader charge is not an oxidation state: in a salt it's usually smaller, and in an alloy it also counts how the atoms share the space.", "Our own script averages the atoms' charges, and gives any maximum of the density on a bond between two like atoms of a non-metal or metalloid to those atoms.", "The values leave out spin–orbit coupling.", "The remaining notes are on the crystal's structure and ground state.", "The gap in r²SCAN is typically 20 to 30% too narrow, by our tests."], "values": {"mean_charges_e": {"Ca": 1.49, "Ta": 1.74, "As": -1.62, "O": -1.35}, "mean_basin_volumes_Å3": {"Ca": 14.3, "Ta": 16.7, "As": 39.6, "O": 17.1}}, "structure": {"cell": {"a": 6.108, "b": 10.306, "c": 12.439}, "sites": [["Ca", "4c", 0.233, 0.25, 0.127], ["Ca", "8d", 0.249, 0.5421, 0.3747], ["Ta", "4c", 0.1548, 0.25, 0.5506], ["As", "4c", 0.2395, 0.25, 0.3602], ["As", "8d", 0.2378, 0.5415, 0.1282], ["O", "4c", 0.3467, 0.25, 0.9442]], "relaxed_in": "r²SCAN", "starting_structure": "a guess, made by putting other elements into another crystal's structure, and relaxing or resizing it with learned potentials"}, "ground_state": {"method": "r²SCAN", "program": "our DFT code", "energy_above_hull_meV_per_atom": 0, "magnetic_order": "none"}, "run_times": {"this_property": ["Our DFT code, r²SCAN single point with Bader charges (32 atoms, 48 k-points): 32 s on 16 vCPUs (AMD EPYC)."]}}